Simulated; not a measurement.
{"formula": "Zr13S24", "space_group": "P-1", "property": "plasma frequency and Fermi velocity", "method": {"name": "r²SCAN", "program": "The DFT code and BoltzTraP2 26.3.1", "known_error": "In our tests on 28 metals, its plasma frequencies missed the measured ones by 13% in the median and were mostly too high, most of all in the magnets Fe and FeSn, at 1.7 and 2.6 times the measured."}, "notes": ["BoltzTraP2 interpolated the bands from 1080 irreducible k-points. The sums over the Fermi surface are at 300 K, without spin–orbit coupling. The plasma frequency is Drude's, unscreened. All electrons are taken to have one mean free path λ, which isn't calculated. Correlations that make electrons heavier are left out."], "structure": {"cell": {"a": 9.53, "b": 9.534, "c": 11.012, "alpha": 67.29, "beta": 67.23, "gamma": 83.78}, "sites": [["Zr", "1a", 0, 0, 0], ["Zr", "1c", 0, 0.5, 0], ["Zr", "1d", 0.5, 0, 0], ["Zr", "2i", 0.0055, 0.5044, 0.6602], ["Zr", "2i", 0.249, 0.2577, 0.1667], ["Zr", "2i", 0.2505, 0.2561, 0.4959], ["Zr", "2i", 0.2598, 0.2594, 0.8271], ["Zr", "2i", 0.4916, 0.0012, 0.3346], ["S", "2i", 0.0386, 0.7077, 0.0849], ["S", "2i", 0.0368, 0.7044, 0.4175], ["S", "2i", 0.0362, 0.7026, 0.7546], ["S", "2i", 0.2089, 0.0445, 0.0815], ["S", "2i", 0.2109, 0.0447, 0.7499], ["S", "2i", 0.211, 0.0501, 0.4128], ["S", "2i", 0.2853, 0.4574, 0.2527], ["S", "2i", 0.288, 0.4582, 0.9194], ["S", "2i", 0.2906, 0.4583, 0.5818], ["S", "2i", 0.4586, 0.7967, 0.2481], ["S", "2i", 0.4664, 0.7987, 0.5779], ["S", "2i", 0.4653, 0.7986, 0.913]], "relaxed_in": "r²SCAN", "starting_structure": "a guess, made by putting other elements into another crystal's structure, and relaxing or resizing it with learned potentials"}, "values": {"plasma_frequency_eV": 1.3, "rms_fermi_velocity_1e5_m_per_s": 2.08, "resistivity_times_mean_free_path_1e-16_ohm_m2": 65.3, "lowest_plasma_frequency_eV": 0.58, "highest_plasma_frequency_eV": 1.58, "resistivity_times_mean_free_path_along_best_axis_1e-16_ohm_m2": 44.7, "resistivity_times_mean_free_path_along_worst_axis_1e-16_ohm_m2": 267}, "ground_state": {"method": "r²SCAN", "program": "dft", "energy_above_hull_meV_per_atom": 16, "magnetic_order": "none"}, "notes_on_the_results": {"notes": ["The plasma frequency is 1.58 eV at 42° from b, 1.51 at 39° from c and 0.58 at 43° from the normal to the bc plane, with a root mean square of 1.30.", "The resistivity times λ is 44.7 × 10⁻¹⁶ Ω m² at 25° from c, 50.5 at 41° from a and 267 at 43° from the normal to the bc plane, with a harmonic mean of 65.3.", "The remaining notes are on the crystal's structure and ground state.", "The ground state's Fermi level lies about 0.6 eV above a gap of about 1.1 eV, with 4 electrons between them for every 37 atoms."]}, "run_times": {"this_property": ["r²SCAN single point with band energies, 8 runs (37 atoms, 4×4×4 k-mesh): from 47 s (bands at 51 k-points) to 2.6 min (bands at 540 k-points) on 16 vCPUs (AMD EPYC), summing to 15 min.", "BoltzTraP2, band interpolation and Boltzmann transport, 4 runs (37 atoms, 9 bands): from 3 s (51 irreducible k-points) to 6 s (1,080 irreducible k-points) on 4 vCPUs (Intel Xeon), summing to 15 s.", "Together these used 3.9 vCPU-hours."]}}